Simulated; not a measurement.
{"title": "Diffusion of Rh through NiSi, as an interstitial", "series": ["Guests in NiSi, between the sites", "Rh in silicides, between the sites"], "method": "Plane-wave PAW DFT in our DFT code, in a neutral periodic cell of the ideal crystal, of fixed size, at 0 K, with no zero-point energy or spin–orbit coupling. The learned potential PET-MAD-S 1.6 proposed starting structures, and gives none of the values. r²SCAN relaxed them with quicker settings: a 2×2×2 k-mesh, a smearing of 0.2 eV, coarser grids, larger cores for a host's late metals, and plane waves that fade out around 390 eV. r²SCAN's energies are single points at those structures, on a 6×6×6 mesh (interpolated from a coarser one) with that cutoff at 510 eV and a search for lower electronic and magnetic states, and are extrapolated from a smearing of 0.1 eV to none. PBEsol, RPBE and optB86b-vdW gave single points on the coarse mesh, with spin only where r²SCAN has moments and with those structures stretched to each one's own lattice, and take r²SCAN's correction for the mesh.", "search": "The potential found 24 forms and tried 114 paths between them. r²SCAN then made 22 relaxations, screened the saddles that could matter by single points, and made 15 climbing-image elastic bands, from bent starts. No saddle's vibrations were calculated. The search lets the guest push out a host atom that stays near, but adds no other defect to the ideal crystal. This is diffusion through the perfect lattice, while in a real film grain boundaries are often much faster.", "definitions": "The migration barrier is the highest saddle of the lowest path found on which the guest can travel without end, over the defect's lowest form. The highest saddle over the guest's own element is the solution energy plus the barrier. The guest comes from face-centred cubic Rh. A relaxation volume is by how much the defect would swell the crystal at a fixed shape (which the bulk modulus also assumes), and directions are on the conventional cell's three axes.", "known_errors": "Interstitials' barriers in compounds haven't been checked against measurements. In tests, a final mesh 1.6 times as dense moved 9 barriers by 0.01 eV on average (0.4% of their size, and 0.03 eV at most), and 21 vacancies' formation energies by 0.03 eV on average (1.4% of their size, and 0.13 eV at most). Cells of twice the size moved 14 barriers by 0.09 eV on average (3.0% of their size, and 0.39 eV at most), and 12 vacancies' formation energies by 0.07 eV on average (2.3% of their size, and 0.29 eV at most). VASP in our DFT code's place moved 7 barriers by 0.01 eV on average (0.3% of their size, and 0.02 eV at most), and 4 vacancies' formation energies by 0.01 eV on average (0.3% of their size, and 0.02 eV at most). The search can miss a lower path or form. Of 53 routes that a test searched again, twice as hard and with other potentials, 4 ended with a saddle or a resting form over 0.1 eV lower, and 2 with one that much higher, by up to 23% of the barrier. ", "host": {"name": "NiSi", "structure": "MnP type", "space_group": "Pnma (62)", "r²SCAN lattice constants, Å": [5.113, 3.343, 5.57], "r²SCAN bulk modulus, GPa": 182, "supercell": "96 sites, at least 11.14 Å from their images", "formation energy, eV per atom": {"r²SCAN": -0.47, "PBEsol": -0.59, "RPBE": -0.46, "optB86b-vdW": -0.49}, "r²SCAN mean Bader charges, e": {"Ni": -0.53, "Si": 0.53}, "r²SCAN chemical potentials, in eV from the pure elements'": {"Ni-rich": {"Ni": 0.0, "Si": -0.95}, "Si-rich": {"Ni": -0.95, "Si": 0.0}}}, "values": {"migration barrier, eV": {"r²SCAN": 2.84, "PBEsol": 2.76, "RPBE": 2.56, "optB86b-vdW": 2.68}, "solution energy, eV": {"r²SCAN": 0.07, "PBEsol": 0.21, "RPBE": 0.03, "optB86b-vdW": 0.14}, "highest saddle over the guest's own element, eV": {"r²SCAN": 2.91, "PBEsol": 2.98, "RPBE": 2.59, "optB86b-vdW": 2.82}, "directions": "That barrier is for travel along [0 1 0] or any equivalent.", "migration barrier within the (0 0 1) plane or any equivalent, eV": {"r²SCAN": 3.28, "PBEsol": 3.26, "RPBE": 2.94, "optB86b-vdW": 3.1}, "migration barrier in all three dimensions (an upper bound), eV": {"r²SCAN": 3.34, "PBEsol": 3.26, "RPBE": 2.94, "optB86b-vdW": 3.1}, "with the guest never resting on a host atom's site": {"lowest such form over the lowest of all, eV": {"r²SCAN": 1.76, "PBEsol": 1.71, "RPBE": 1.49, "optB86b-vdW": 1.59}, "migration barrier from that form, eV": {"r²SCAN": 1.51, "PBEsol": 1.51, "RPBE": 1.47, "optB86b-vdW": 1.53}}, "agreement": "r²SCAN, PBEsol, RPBE and optB86b-vdW put the migration barrier from 2.56 to 2.84 eV, a spread of 10% of r²SCAN's value."}, "rates": {"about": "Each is log₁₀ of a rate in s⁻¹, as ν exp(−E/kT) with that functional's energy. ν is 5.3 THz, the frequency in a sine-shaped well of the limiting hop's r²SCAN height, length and mass. That leaves out the entropy and the number of equivalent hops, which can add two or more decades, and an error of 0.1 eV is 0.75 decades at 400 °C.", "one interstitial's passages over the highest saddle": {"100 °C": {"r²SCAN": -25.6, "PBEsol": -24.6, "RPBE": -21.9, "optB86b-vdW": -23.5}, "400 °C": {"r²SCAN": -8.5, "PBEsol": -8.0, "RPBE": -6.5, "optB86b-vdW": -7.3}, "800 °C": {"r²SCAN": -0.6, "PBEsol": -0.3, "RPBE": 0.7, "optB86b-vdW": 0.1}}}, "the lowest form, in r²SCAN": {"form": "The guest is on a site of Ni, 0.03 Å from its centre. An atom of Ni (4.7 Å from the guest) lies off the sites, 2.12 Å from an atom of Si.", "guest's nearest atoms' distances, Å": {"Si": [2.31, 2.35, 2.35, 2.42, 2.46, 2.46], "Ni": [2.6, 2.65, 2.74, 2.74]}, "guest's Bader charge, e": -1.17, "guest's Bader volume, Å³": 16.8, "guest's moment, μB": 0.0, "relaxation volume, Å³": 17.8, "atoms around the guest (x y z from it, Å)": "Si -1.70 0.00 -1.57; Si -0.94 -1.71 1.30; Si -0.94 1.71 1.30; Si 0.93 0.00 2.24; Si 1.65 1.71 -0.63; Si 1.65 -1.72 -0.63; Ni 2.54 0.00 0.57; Ni -2.56 0.00 0.69; Ni -0.05 1.71 -2.14; Ni -0.05 -1.72 -2.14; Ni 0.03 3.36 0.00; Ni 0.03 -3.37 0.00; Si 0.88 0.00 -3.34"}, "the highest saddle, in r²SCAN": {"on a hop in which": "the guest moves 2.06 Å", "guest's nearest atoms' distances, Å": {"Si": [2.16, 2.23, 2.31, 2.57], "Ni": [2.56, 2.56, 2.64, 2.71, 2.78]}, "guest's Bader charge, e": -1.27, "guest's Bader volume, Å³": 17.1, "guest's moment, μB": 0.0, "relaxation volume, Å³": 21.4, "atoms around the guest (x y z from it, Å)": "Si 2.01 0.74 0.28; Si -0.61 -1.27 1.72; Si -1.05 1.09 -1.74; Ni -0.66 -1.00 -2.26; Ni -2.17 -1.35 -0.16; Si -0.29 2.23 1.26; Ni 0.68 2.37 -0.94; Ni 0.69 0.58 2.56; Ni -1.94 0.62 1.89; Si 1.41 -2.60 0.38; Ni -2.06 2.31 -0.18; Si 1.96 -1.08 -2.25; Ni 0.74 0.79 -3.10; Ni 3.13 -1.17 -0.20; Si -0.98 -2.93 -1.42"}, "path": {"about": "Energies here are r²SCAN's with the quicker settings, over form A, which is the lowest with the final ones. These hops can be repeated without end, and each round advances the guest by 3.34 Å along [0 1 0] on average.", "forms": {"A": {"energy, eV": 0.0, "form": "The guest is on a site of Ni, 0.03 Å from its centre. An atom of Ni (4.7 Å from the guest) lies off the sites, 2.12 Å from an atom of Si."}, "B": {"energy, eV": 0.02, "form": "The guest is on a site of Ni, 0.04 Å from its centre. An atom of Ni (2.5 Å from the guest) lies off the sites, 2.09 Å from an atom of Si."}, "C": {"energy, eV": 2.11, "form": "The guest is on a site of Ni, 0.14 Å from its centre. An atom of Ni (2.6 Å from the guest) stands on a site of Si. An atom of Si (2.4 Å from the guest) lies off the sites, 2.08 Å from an atom of Ni."}, "D": {"energy, eV": 0.14, "form": "The guest is on a site of Ni, 0.15 Å from its centre. An atom of Ni (2.5 Å from the guest) lies off the sites, 2.11 Å from an atom of Si."}, "E": {"energy, eV": 0.22, "form": "The guest is on a site of Ni, 0.14 Å from its centre. An atom of Ni (2.4 Å from the guest) lies off the sites, 2.1 Å from an atom of Si."}, "F": {"energy, eV": 2.53, "form": "The guest lies off the sites, 1.75 Å from the nearest. Empty or shared sites: Si (1.8 Å from the guest), Ni (2.1 Å from the guest). An atom of Si (2.3 Å from the guest) lies off the sites, 2.23 Å from an atom of Ni. An atom of Ni (2.7 Å from the guest) lies off the sites, 2.16 Å from an atom of Si."}, "G": {"energy, eV": 1.74, "form": "The guest lies off the sites, 1.91 Å from the nearest."}}, "hops": [{"from": "B", "to": "C", "in which": "an atom of Ni moves 1.91 Å and an atom of Si moves 1.65 Å", "top, eV": 2.24}, {"from": "C", "to": "D", "in which": "an atom of Ni moves 1.78 Å and an atom of Si moves 1.54 Å", "top, eV": 2.23}, {"from": "D", "to": "A", "in which": "an atom of Ni moves 2.35 Å and an atom of Ni moves 2.13 Å", "top, eV": 2.51}, {"from": "A", "to": "E", "in which": "an atom of Ni moves 2.33 Å and an atom of Ni moves 2.16 Å", "top, eV": 2.45}, {"from": "E", "to": "F", "in which": "the guest moves 2.06 Å", "top, eV": 2.78}, {"from": "F", "to": "G", "in which": "an atom of Ni moves 1.71 Å", "top, eV": 2.73}, {"from": "G", "to": "F", "in which": "an atom of Ni moves 1.71 Å", "top, eV": 2.73}, {"from": "F", "to": "E", "in which": "the guest moves 2.06 Å", "top, eV": 2.78}, {"from": "E", "to": "A", "in which": "an atom of Ni moves 2.33 Å and an atom of Ni moves 2.16 Å", "top, eV": 2.45}, {"from": "A", "to": "D", "in which": "an atom of Ni moves 2.35 Å and an atom of Ni moves 2.13 Å", "top, eV": 2.51}, {"from": "D", "to": "C", "in which": "an atom of Ni moves 1.78 Å and an atom of Si moves 1.54 Å", "top, eV": 2.23}, {"from": "C", "to": "B", "in which": "an atom of Ni moves 1.91 Å and an atom of Si moves 1.65 Å", "top, eV": 2.24}]}, "run_times": ["r²SCAN relaxation of the perfect supercell, in our DFT code (96 atoms): 26 s on 16 vCPUs (AMD EPYC).", "r²SCAN single points at the full cutoff, on the fine mesh with a search for lower electronic states, and on the coarse mesh, in our DFT code, 10 runs (96 to 97 atoms): 740 to 2,082 s each on 16 vCPUs (AMD EPYC, Intel Xeon).", "single points in PBEsol, RPBE, optB86b-vdW, in our DFT code, 2 runs (96 to 97 atoms): 66 to 2,513 s each on 8 vCPUs (AMD EPYC, Intel Xeon).", "relaxations of a reference crystal or molecule in each functional, in our DFT code, 8 runs (1 to 8 atoms): 6 to 66 s each on 8 vCPUs (AMD EPYC).", "a search for forms and paths with the learned potential PET-MAD-S 1.6, which only proposes structures, 2 runs (97 atoms): 963 to 1,297 s each on 8 vCPUs (Intel Xeon).", "a stretch of the search for the lowest path, which is many r²SCAN relaxations and elastic bands, in our DFT code (97 atoms): 2,703 s on 16 vCPUs (AMD EPYC)."]}